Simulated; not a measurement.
{"step": "CCCHCHCHCHCHO* + O* → CCCHCHCHCHCO* + OH*", "face": "Cu(111)", "method": "r²SCAN+rVV10 single points in two plane-wave PAW programs, our DFT code and VASP 6.6.1 (at 600 eV, mostly on its GW or hard potentials, with real-space projectors and from a rough start in RPBE), on a saddle and the minima on its two sides, as rev-vdW-DF2 made them from a learned potential's path. They share the slab of 64 atoms, the k-mesh and the smearing. Both values are without spin, so that they can be compared. rev-vdW-DF2 found no moment at the saddle, though r²SCAN may have a lower, magnetic state. The minima needn't be the lowest states of the reactants and products, and a star marks what is adsorbed. This tests the programs, and says nothing of the functional's own error.", "bonded": {"before": "C to 3 Cu; C to 2 Cu; C to 1 Cu (×3); O to 2 Cu; O to 3 Cu", "top": "C to 3 Cu; C to 1 Cu (×4); O to 1 Cu; O to 2 Cu", "after": "C to 3 Cu; C to 1 Cu (×2); O to 1 Cu; O to 3 Cu"}, "top_above_the_minimum_before_it_eV": {"our DFT code": 1.394, "VASP": 1.387, "difference": "0.007 eV, 0.5% of their mean size"}, "top_above_the_minimum_after_it_eV": {"our DFT code": 0.609, "VASP": 0.596, "difference": "0.013 eV, 2.2% of their mean size"}, "run_times": ["r²SCAN+rVV10 single point on a slab in our DFT code, with a search for lower electronic states, 3 runs (78 atoms): 154 to 620 s each on 16 vCPUs (AMD EPYC, Intel Xeon)."]}